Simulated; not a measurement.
{"capacitor": "A film of monoclinic (P2₁/c) Hf₀.₅Zr₀.₅O₂ (001), 8 cation planes thick, at the polar bulk's lattice, between Ta-ended TaN(111) electrodes", "model": "It's a periodic stack at 0 K, which starts as one domain with abrupt, coherent interfaces, though the search may move their outermost anions. One slab of the electrode joins the film's top to the next image's bottom, which shorts the capacitor. The cell's area is 79.2 Å², each plane has 6 of the film's cations, and the electrodes are strained onto it. The alloy is one ordered arrangement, with the same composition in every layer, so its gap can differ from a random alloy's. Below, the bulk is a crystal that is held at the film's lattice in the plane, and relaxed across it. Unless a change is named, the film starts stoichiometric, with each face ending in half of a plane of O, one for each outermost cation. Its twofold axis lies in the plane, along the polar bulk's long axis, and is listed first. Polarisation is counted from the cubic fluorite's, with every O kept between its two planes of cations.", "method": "Plane-wave PAW DFT in VASP 6.6.1 at 520 eV, with 2 irreducible k-points, Gaussian smearing of 0.15 eV and no spin. For each face the learned potential PET-MAD proposed structures, from a basin-hopping search of the registry and the outermost atoms' places, at one orientation of the electrode. Where it found several low ones, they were ranked by three DFT steps each, in a film of 6 cation planes whose middle was held as in the bulk. The whole stack's atoms and its third cell vector were then relaxed in r²SCAN+rVV10, with PET-MAD proposing the steps. Every other method is a single point on that structure. A barrier is the distance from the Fermi level to the film's band edge, extrapolated to its outermost cations along the straight line of the electrostatic potential at its middle's atoms, whose slope is the field. In a polar (001) fluorite that line is fitted with a tail from each face, which falls to 31% a plane, so its field is the one that the middle would have without the faces' distortions. r²SCAN+rVV10's edges are those of a crystal that repeats the film's middle, on a Γ-centred mesh and without spin–orbit coupling. Each other method's edges are those, moved by its difference from r²SCAN+rVV10 in the bulk. r²SCAN+rVV10, PBEsol, LDA and RPBE, whose gaps are too small, are each self-consistent in the whole stack, as is TASK, whose gap is wider. The values with HSE06's edges keep r²SCAN+rVV10's potential and Fermi level in the stack. The polarisation is the Berry phase of the crystal that repeats the middle, and the displacement field adds the electrons' response to the film's field, by PBEsol's optical permittivity. A layer's offset is null where it lacks a fifth or more of the bulk's anions. A contact is a pair within 1.2 times the sum of its covalent radii, and isn't a bond where anions lie between two metals.", "known_errors": "These ideal interfaces miss our marks against measured ones, which are rough, oxidised and full of defects. Our 52 barriers with HSE06's edges are a mean of 0.6 eV (28%) off, counting three that we couldn't calculate as wholly wrong, and their changes between electrodes 0.47 eV (94%), with 71% of signs right. In GaN the Fermi level always came out too near the valence band, by up to 1.2 eV. In our own tests, HSE06 in the whole stack differed from its edges alone by a mean of 0.15 eV, and by up to 0.7 (25%). An electrode twice as thick moved two stacks' barriers by up to 0.07 eV (3%), and Quantum ESPRESSO matched VASP's PBEsol barriers to a mean of 0.01 eV (under 1%). These energies have no measured values to be checked against. Faces of nearly the same energy can have very different barriers, and the search can miss a lower one. Between HfO₂, Hf₀.₅Zr₀.₅O₂ and ZrO₂ on one electrode, beyond the usual shift between those films, 30% of the barriers differed by over 0.25 eV (14% of their mean), and the worst by 2.5 eV, which can reverse the change on switching. So such a difference may come from the face that was found, and not from the film or electrode.", "numerical_checks": "The relaxation took 7 DFT points, and left a largest force of 0.024 eV/Å. A single point with spin ended with no moment over 0.05 µB. A finer k-mesh moves PBEsol's barriers by up to 0.018 eV (0.5% of its gap), and the voltage across the film from 0.002 to 0.002 V.", "doubts": ["Some of these results are doubtful; see the notes after them."], "the_film's_bulk": {"lattice": "held at the film's in the plane", "atoms_in_its_cell": 12, "that_cell's_r²SCAN+rVV10_edges_A": [5.245, 5.035, 5.249], "angles_deg": [98.6, 90.1, 90.0], "gaps_eV": {"r²SCAN+rVV10": 4.38, "PBEsol": 3.82, "LDA": 3.76, "RPBE": 3.95, "TASK": 5.17, "HSE06": 5.48}, "the_polar_phase's_r²SCAN+rVV10_polarisation_across_the_film_uC_per_cm2": 54.7, "its_PBEsol_optical_permittivity": 5.22}, "the_electrodes": {"crystal": "rock-salt TaN", "face": "Ta-ended TaN(111)", "r²SCAN+rVV10_bulk_a_b_c_A": [4.387, 4.387, 4.387], "principal_strains_to_fit_the_film_percent": [-2.4, -2.6], "atomic_planes": 7, "atoms_in_its_first_plane": {"Ta": 10}}, "against_the_polar_film": {"about": "Both capacitors have the same atoms and the polar bulk's lattice in the plane, and each has its own lowest interfaces.", "this_film": "It stays monoclinic.", "the_polar_film": "It stays polar, with 112% of the bulk's polarisation across its middle.", "energy_over_the_polar_capacitor_meV_per_formula_unit": {"r²SCAN+rVV10": -22.0, "PBEsol": -41.0, "LDA": -43.0, "RPBE": -39.0, "the_methods_agree_in_sign": "yes", "PBEsol_on_a_finer_k-mesh": -40.0, "r²SCAN+rVV10_with_spin": -21.0}, "the_same_for_the_bulk_crystals_in_that_plane_meV_per_formula_unit": {"r²SCAN+rVV10": -34.0, "PBEsol": -49.0, "LDA": -41.0, "RPBE": -74.0}, "what_the_two_interfaces_and_the_field_add_to_that_difference_J_per_m2": {"r²SCAN+rVV10": 0.12, "PBEsol": 0.08, "LDA": -0.02, "RPBE": 0.34}}, "the_film": {"outcome": "It stays monoclinic.", "between_the_outermost_cation_planes_A": 18.14, "barriers_at_the_bottom_and_top_eV": {"HSE06's edges on r²SCAN+rVV10's line-up": {"for_electrons": [0.83, 0.83], "for_holes": [4.63, 4.63]}, "r²SCAN+rVV10": {"for_electrons": [0.44, 0.44], "for_holes": [3.91, 3.91]}, "PBEsol": {"for_electrons": [0.28, 0.28], "for_holes": [3.51, 3.51]}, "LDA": {"for_electrons": [0.25, 0.25], "for_holes": [3.49, 3.49]}, "RPBE": {"for_electrons": [0.35, 0.35], "for_holes": [3.59, 3.59]}, "TASK": {"for_electrons": [0.71, 0.71], "for_holes": [4.43, 4.43]}, "PBEsol_on_a_finer_k-mesh": {"for_electrons": [0.3, 0.3], "for_holes": [3.5, 3.49]}}, "upward_field_in_the_film_MV_per_cm": {"r²SCAN+rVV10": 0.0, "PBEsol": 0.0, "LDA": 0.0, "RPBE": 0.0, "TASK": 0.0}, "r²SCAN+rVV10_in_the_middle": {"upward_polarisation_of_its_structure_at_no_field_uC_per_cm2": 0.0, "upward_displacement_field_uC_per_cm2": 0.0, "strain_across_the_film_percent": 0.1}, "r²SCAN+rVV10_cation_planes_from_the_bottom": {"height_A": [0.0, 2.58, 5.17, 7.77, 10.37, 12.97, 15.56, 18.14], "cations'_offset_above_their_layer's_anions_A": [null, 0.02, 0.0, 0.0, 0.0, 0.0, -0.02, null], "that_offset_in_the_bulk_A": [0.0, 0.0, 0.0, 0.0, 0.0, 0.0, 0.0, 0.0], "states_at_the_Fermi_level_per_eV_and_cation": [0.11, 0.0064, 0.00066, 6.3e-05, 6.3e-05, 0.00066, 0.0064, 0.11], "cations'_mean_Bader_charge_e": [2.18, 2.65, 2.66, 2.66, 2.66, 2.66, 2.65, 2.18]}, "r²SCAN+rVV10_interfaces": {"bottom": {"outermost_cations_to_the_electrode's_first_plane_A": 2.6, "that_plane's_buckling_A": 0.44, "outermost_non-metals'_heights_beyond_those_cations_A": {"O": [0.3, 0.39, 1.11, 1.18, 1.34, 1.39]}, "contacts_from_the_film_to_the_electrode": [{"pair": "O–Ta", "per_nm2": 18.9, "shortest_and_mean_A": [2.06, 2.21]}, {"pair": "Hf–Ta", "per_nm2": 15.1, "shortest_and_mean_A": [2.8, 3.28]}, {"pair": "Zr–Ta", "per_nm2": 13.9, "shortest_and_mean_A": [2.9, 3.4]}], "the_film_is_reconstructed_here": "Its atoms under the outermost cations lie up to 0.6 Å from the bulk's sites.", "Bader_charge_of_the_electrode's_nearer_half_e_per_nm2": 3.8, "outermost_non-metals'_mean_Bader_charges_e": {"O": -1.34}, "search": "PET-MAD relaxed 192 structures, and DFT tried 4. In J/m² over the chosen one they had 0.13, 0.00, 0.09, 0.52 in r²SCAN+rVV10, roughly, and -0.01, 0.00, 0.02, 0.08 on PET-MAD."}, "top": {"outermost_cations_to_the_electrode's_first_plane_A": 2.6, "that_plane's_buckling_A": 0.44, "outermost_non-metals'_heights_beyond_those_cations_A": {"O": [0.3, 0.38, 1.11, 1.18, 1.34, 1.39]}, "contacts_from_the_film_to_the_electrode": [{"pair": "O–Ta", "per_nm2": 18.9, "shortest_and_mean_A": [2.06, 2.21]}, {"pair": "Hf–Ta", "per_nm2": 15.1, "shortest_and_mean_A": [2.8, 3.28]}, {"pair": "Zr–Ta", "per_nm2": 13.9, "shortest_and_mean_A": [2.9, 3.4]}], "the_film_is_reconstructed_here": "Its atoms under the outermost cations lie up to 0.6 Å from the bulk's sites.", "Bader_charge_of_the_electrode's_nearer_half_e_per_nm2": 3.79, "outermost_non-metals'_mean_Bader_charges_e": {"O": -1.34}, "search": "PET-MAD relaxed 192 structures, and DFT tried 4. In J/m² over the chosen one they had 0.13, 0.09, 0.00, 0.10 in r²SCAN+rVV10, roughly, and -0.03, -0.00, 0.00, 0.09 on PET-MAD."}}, "r²SCAN+rVV10_structure": {"formula": "O96Hf24Zr24Ta40N30", "cell_A": [[5.245, 0.0, 0.0], [0.005, 15.105, 0.0], [-1.578, -6.978, 31.269]], "only_these_atoms_are_printed": "those from 0.7 Å inside the outermost cations' planes to 3.7 Å outside", "atoms_x_y_z_A": "Ta 1.94 2.13 -2.82; Ta 4.46 9.66 -2.78; Ta 4.56 0.63 -2.73; Ta 1.94 11.20 -2.61; Ta 4.46 6.78 -2.61; Ta 1.80 8.26 -2.61; Ta 1.90 5.25 -2.55; Ta 4.59 12.74 -2.44; Ta 4.55 3.53 -2.44; Ta 2.04 14.26 -2.38; O 3.69 11.01 -1.39; O 3.59 8.31 -1.34; O 1.02 6.78 -1.18; O 3.47 5.75 -1.11; O 4.41 3.43 -0.39; O 4.78 12.95 -0.30; Hf 0.26 10.48 -0.20; O 1.96 14.22 -0.18; Hf 0.02 14.94 -0.13; Zr 2.71 2.33 -0.03; Hf 0.13 5.14 -0.02; Zr 2.79 12.36 0.09; Zr 2.66 7.30 0.30; O 1.49 9.02 0.53; O 1.72 4.05 0.57; O 3.37 0.78 17.57; O 3.61 10.91 17.61; Zr 2.44 12.64 17.84; Zr 2.32 7.57 18.05; Hf 4.97 14.80 18.16; Zr 2.38 2.50 18.17; Hf 5.08 4.99 18.27; O 3.14 5.71 18.32; Hf 4.84 9.45 18.34; O 0.32 6.99 18.44; O 0.69 1.40 18.52; O 1.63 14.18 19.25; O 4.08 13.15 19.32; O 1.51 11.62 19.48; O 1.41 8.93 19.53; Ta 3.06 5.68 20.52; Ta 0.51 7.19 20.58; Ta 0.55 1.30 20.58; Ta 3.20 14.68 20.69; Ta 3.16 8.74 20.75; Ta 3.30 11.67 20.75; Ta 0.65 13.15 20.76; Ta 0.53 4.20 20.87; Ta 0.64 10.27 20.92; Ta 3.16 2.69 20.96"}}, "notes_on_the_results": {"doubts": ["In this stack, in PBEsol and LDA a band edge at a face is within 0.3 eV of the Fermi level or past it, which may pin those methods there.", "In the capacitor that it's compared with, the bottom electrode's plane 1, counted from the film, slid over the next by 1.7 Å, out of its crystal's stacking."]}, "run_times": ["r²SCAN+rVV10 relaxation of the film's bulk crystal in VASP, 2 runs (12 atoms): 974 to 2,274 s each on 32 vCPUs (AMD EPYC).", "r²SCAN+rVV10, PBEsol, LDA, RPBE, TASK band edges of the film's bulk crystal in VASP, 2 runs (12 atoms): 110 to 133 s each on 32 vCPUs (AMD EPYC).", "HSE06 band edges of the film's bulk crystal in VASP, 2 runs (12 atoms): 2,856 to 3,068 s each on 32 vCPUs (AMD EPYC).", "r²SCAN+rVV10 Berry phases and PBEsol optical permittivity of the film's bulk crystal in VASP (12 atoms): 1,084 s on 32 vCPUs (AMD EPYC).", "r²SCAN+rVV10 relaxation of an electrode's bulk crystal in VASP (8 atoms): 528 s on 16 vCPUs (AMD EPYC).", "search for an interface's structure with the learned potential PET-MAD, 4 runs (142 atoms): 588 to 860 s each on 32 vCPUs (AMD EPYC, Intel Xeon).", "first relaxation of a capacitor with the learned potential PET-MAD, 15 runs (178 to 214 atoms): 23 to 48 s each on 8 vCPUs (AMD EPYC, Intel Xeon).", "r²SCAN+rVV10 relaxation of a capacitor in VASP, with steps from PET-MAD, 16 runs (178 to 214 atoms): 1,851 to 5,963 s each on 32 vCPUs (AMD EPYC, Intel Xeon).", "r²SCAN+rVV10 single point of a capacitor in VASP, with Bader charges by critic2, 2 runs (214 atoms): 1,119 to 2,118 s each on 32 vCPUs (AMD EPYC, Intel Xeon).", "PBEsol, LDA, RPBE single points of a capacitor in VASP, 2 runs (214 atoms): 1,859 to 2,493 s each on 32 vCPUs (AMD EPYC).", "PBEsol single point of a capacitor in VASP, 2 runs (214 atoms): 1,547 to 2,198 s each on 32 vCPUs (AMD EPYC, Intel Xeon).", "r²SCAN+rVV10 single point of a capacitor with spin in VASP, 2 runs (214 atoms): 3,561 to 4,610 s each on 32 vCPUs (AMD EPYC).", "TASK single point of a capacitor in VASP, 2 runs (214 atoms): 1,673 to 2,162 s each on 32 vCPUs (AMD EPYC).", "r²SCAN+rVV10 band edges and Berry phase of a crystal that repeats the film's middle in VASP, 2 runs (12 atoms): 77 to 333 s each on 32 vCPUs (AMD EPYC, Intel Xeon)."]}